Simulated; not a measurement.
{"material": "A monolayer of CuGaP₂Se₆, of CuInP₂S₆'s type, with 180° walls", "series": ["180° walls in monolayers of CuInP₂S₆'s type, with X, Ga and Se: the element X changes", "180° walls in monolayers of CuInP₂S₆'s type, with Cu, X and Se: the element X changes", "180° walls in monolayers of CuInP₂S₆'s type, with Cu, Ga and X: the element X changes"], "method": "Plane-wave PAW DFT in VASP, with static nuclei and no spin or spin–orbit coupling, for a free-standing layer. The layer's type of structure is assumed, and it may never have been made in that form. Stripes of the two polarities, with two uncharged walls along the first lattice vector, are relaxed in r²SCAN+rVV10, PBEsol and LDA, each on its own uniform layer's lattice, at 600 eV and 5×2 k-points in the wider cell. The starts aren't shaken, so a wall may be at a minimum or at the top of its barrier to motion, and no reconstruction was searched for. The FFT grids are set by hand, so that compared runs share them, and VASP warns wherever one is under its accurate size.", "definitions": "The cell is hexagonal, with 10 atoms. The polar shift is the height of the mobile ion (Cu or Ag) over the middle of the chalcogens' two planes. A wall's energy is half the stripes' over the uniform layer's in the same cell, per length, and is negative if stripes are preferred. The stripes' stray fields and the layer's bending add to it, so it goes on changing with their width. It's a lone wall's only where the stripes reach nearly the whole uniform shift. Its width is twice the uniform shift over the steepest gradient between rows, and so can't be much under their spacing.", "known_errors": ["These walls weren't checked against measurements. Their energy follows the depth of the polar well, which differs widely between the methods."], "doubts": ["Some of these results are doubtful; see the notes after them."], "walls that start between two rows of mobile ions, in a period of 2 cells": {"energy_of_a_wall_meV_per_A": {"r²SCAN+rVV10": -7.05, "PBEsol": -7.0, "LDA": -6.13}, "share_of_the_uniform_shift_that_the_stripes_reach": {"r²SCAN+rVV10": 1.02, "PBEsol": 1.03, "LDA": 1.03}, "r²SCAN+rVV10": {"distance_between_walls_A": 5.5, "polar_shift_of_each_row_A": [-1.278, 1.278], "polar_shift_with_no_walls_A": 1.25}}, "walls that start between two rows of mobile ions, in a period of 4 cells": {"they_relax_to_another_form": {"change": "The layer buckles, and mobile ions leave their usual sites or the other metal gains a seventh neighbour.", "its_energy_over_the_uniform_layer's_meV_per_cell": {"PBEsol": -53.9, "LDA": -66.2}}, "energy_of_a_wall_meV_per_A": {"r²SCAN+rVV10": -8.91}, "width_A": {"r²SCAN+rVV10": 5.4}, "share_of_the_uniform_shift_that_the_stripes_reach": {"r²SCAN+rVV10": 1.02}, "r²SCAN+rVV10": {"distance_between_walls_A": 10.9, "polar_shift_of_each_row_A": [-1.253, 1.281, 1.253, -1.28], "polar_shift_with_no_walls_A": 1.25}}, "r²SCAN+rVV10_structure_of_the_wider_stripes_with_walls_between_two_rows_of_mobile_ions": {"cell_A": [[5.4708, -3.1586, 0.0], [21.8831, 12.6342, 0.0], [0.0, 0.0, 18.0]], "fractional_positions": {"Cu": "0.3329 0.0830 0.4246; 0.3385 0.3337 0.5832; 0.3351 0.5830 0.5754; 0.3267 0.8337 0.4168", "Ga": "0.6556 0.1662 0.5057; 0.6749 0.4162 0.5016; 0.6794 0.6662 0.4943; 0.6603 0.9162 0.4984", "P": "0.9952 0.9987 0.5507; 0.9937 0.0011 0.4273; 0.0107 0.2482 0.5706; 0.0035 0.2517 0.4471; 0.0019 0.5011 0.5727; 0.0100 0.4987 0.4493; 0.9897 0.7517 0.5529; 0.9966 0.7482 0.4294", "Se": "0.9898 0.0822 0.5856; 0.6760 0.0911 0.3963; 0.6595 0.9985 0.5802; 0.9559 0.9222 0.3915; 0.3325 0.9155 0.5807; 0.3483 0.9915 0.3930; 0.9666 0.3378 0.6059; 0.6709 0.3356 0.4172; 0.6892 0.2400 0.6057; 0.9629 0.1731 0.4093; 0.3506 0.1668 0.6008; 0.3456 0.2467 0.4160; 0.9596 0.5911 0.6037; 0.6815 0.5822 0.4144; 0.6855 0.4915 0.6070; 0.0054 0.4155 0.4193; 0.3554 0.4222 0.6085; 0.3464 0.4985 0.4198; 0.9865 0.8356 0.5828; 0.6820 0.8378 0.3941; 0.6674 0.7467 0.5840; 0.9821 0.6668 0.3992; 0.3445 0.6731 0.5907; 0.3510 0.7400 0.3943"}}, "notes_on_the_results": {"doubts": ["In PBEsol and LDA the wider stripes relax to another form, so no wall is given for those."]}, "run_times": ["r²SCAN+rVV10 relaxation in VASP, 2 runs (10 atoms): 1,155 to 1,377 s each on 16 vCPUs (AMD EPYC).", "r²SCAN+rVV10 relaxation in VASP, 9 runs (10 to 40 atoms): 688 to 13,689 s each on 32 vCPUs (AMD EPYC, Intel Xeon).", "PBEsol relaxation in VASP (10 atoms): 861 s on 8 vCPUs (Intel Xeon).", "PBEsol relaxation in VASP (10 atoms): 713 s on 16 vCPUs (Intel Xeon).", "PBEsol relaxation in VASP, 9 runs (20 to 40 atoms): 178 to 5,364 s each on 32 vCPUs (AMD EPYC, Intel Xeon).", "LDA relaxation in VASP (10 atoms): 704 s on 8 vCPUs (Intel Xeon).", "LDA relaxation in VASP (10 atoms): 669 s on 16 vCPUs (AMD EPYC).", "LDA relaxation in VASP, 8 runs (20 to 40 atoms): 113 to 6,669 s each on 32 vCPUs (AMD EPYC, Intel Xeon)."]}